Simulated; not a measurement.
{"subject": "Diffusion of C along the coincidence interface of Ru(0001) with Ta-terminated WC-type TaN(0001)", "series": ["Solutes and the host's own atoms diffusing along the coincidence interface of Ru(0001) with Ta-terminated WC-type TaN(0001), in which the moving element changes", "Diffusion of C along interfaces of Ru (hcp), in which the liner or cap changes"], "method": "Plane-wave PAW r²SCAN, at a cutoff of 510 eV, with no spin–orbit coupling, zero-point energy, tunnelling or entropy. The periodic cell has 187 sites and one defect, 10.8 Å from its images. Its size is fixed, as are the atoms at its second interface, 13.0 Å away through the Ru and 10.9 Å on the other side. The perfect crystal's cell has 96 sites, and meshes that are about as dense. A learned potential proposed the defect's forms and the hops between them, some of several atoms at once, from 4.5 Å into the Ru, where heights are negative, to 1.0 Å beyond the interface. The guest wasn't tried on the sites of the TaN or inside that, where it may lie lower. An optimiser of ours then relaxed on r²SCAN's forces the forms that might be lowest, and the forms and saddles of the lowest routes, aiming at 0.03 eV/Å, on 4 k-points and with a Gaussian smearing of 0.25 eV. Those runs had no spin. For some lesser hop it found only a path that stays under the route's top, and no saddle. Hops in which atoms pass from site to site in a ring round the cell were left out. Each relaxed hop was traced from end to end, in steps that move no atom by more than about 1 Å, so a short one may have no points but its ends and its top. No frequencies were calculated. Each energy is a single point on 25 k-points, with a search for lower electronic states, extrapolated from a smearing of 0.15 eV. There the program solves a few k-points and interpolates to the rest, and the search's trials take a coarser mesh. The other methods are such single points on r²SCAN's deciding structures, on 25 k-points, scaled to their own volume of Ru: PBEsol (480 eV, lengths × 0.9954) and RPBE (480 eV, lengths × 1.0116). Lengths, charges and moments are r²SCAN's. A route is a chain of hops that carries C on without end, at least partly along the named direction, and its migration barrier is its highest point over that defect's lowest form. Each activation energy counts from the lowest state in its own cell, so where the interface binds the mover it can have a higher one than the crystal and still carry more. An activation energy adds the cost of forming that defect from the lowest state of C in the same cell, with the host's atoms taken from or given to the perfect crystal. C was made to travel only as an interstitial.", "known_errors": "In random cases without a gap, a second search, twice as hard and on another potential, changed the easiest direction's value by 0.03 eV on average (2% of the mean value), and by over 0.1 eV in 4 of 32, and the other direction's by 0.02 eV on average (1% of the mean value), and by over 0.1 eV in 3 of 32. In tests, mostly of metals' grain boundaries, a new search in a cell of about twice the area changed the easiest direction's value by 0.15 eV on average (8% of the mean value), and by over 0.1 eV in 7 of 12, and the other direction's by 0.13 eV on average (6% of the mean value), and by over 0.1 eV in 3 of 11. One ordered boundary or interface at 0 K isn't a real one, which is more disordered and has many routes.", "lab_check": "This sort missed its lab check, of activation energies along wires' interfaces. Differences between liners or caps were off by 0.39 eV, or 128% of their measured size. Real liners and caps are often amorphous, and ours are crystals.", "clean_interface": {"method": "r²SCAN", "surface_cells_of_wire_and_partner": [16, 13], "angle_between_their_shortest_lattice_vectors_deg": 13.9, "wire_strain_percent": 0, "partner_principal_strains_percent": [2.2, 2.2], "wire_thickness_A": 13.0, "partner_thickness_A": 10.9, "wire_atoms_in_a_full_layer": 16, "wire_atoms_added_at_the_interface": 0, "wires_outer_layers": [{"atoms": 16, "spacing_from_the_partners_first_layer_A": 2.29}], "pairs_across_the_interface": {"Ru-N": {"shortest_A": 3.73}, "Ru-Ta": {"shortest_A": 2.5, "within_3.79_A": {"pairs_per_nm2": 53.3, "mean_A": 3.03}}}, "work_of_separation_J_m2": 5.61, "work_of_parting_one_layer_within_the_wire_J_m2": 4.87, "found_by": "learned potentials' searches over translations and the number of the wire's atoms, with the lowest forms relaxed in r²SCAN. The orientation and termination were chosen, and the interface was kept sharp."}, "doubts": ["Some of these results are doubtful; see the notes after them."], "in_the_perfect_crystal": [{"defect": "C on a site", "searched": {"PET-MAD": {"starts": 5, "forms": 1}, "r²SCAN": {"forms": 1}}, "forms": [{"form": "A", "C": {"neighbours_A": {"Ru": [1.97, 1.97, 1.98, 1.98, 2.21]}, "next_atom_beyond_those_A": 3.15, "Voronoi_volume_A3": 11.5, "from_the_nearest_Ru_site_A": 1.59, "Bader_charge_e": -0.76}, "over_the_lowest_form_eV": {"r²SCAN": 0.0}}], "lowest_form_over_the_lowest_state_of_C_here_eV": {"r²SCAN": 1.9, "PBEsol": 2.12, "RPBE": 1.84}}, {"defect": "C as an interstitial", "searched": {"PET-MAD": {"starts": 23, "forms": 2, "paths": 15}, "r²SCAN": {"forms": 1, "paths": 1, "further_tops_looked_at": 1}}, "forms": [{"form": "A", "C": {"neighbours_A": {"Ru": [2.0, 2.0, 2.0, 2.0, 2.0, 2.0]}, "next_atom_beyond_those_A": 3.34, "Voronoi_volume_A3": 8.0, "Bader_charge_e": -0.9}, "over_the_lowest_form_eV": {"r²SCAN": 0.0}}], "lowest_form_over_the_lowest_state_of_C_here_eV": {"r²SCAN": 0.0, "PBEsol": 0.0, "RPBE": 0.0}, "main_hops": [{"hop": 1, "between_forms": ["A", "A"], "atoms_that_move_A": [["C", 2.13]], "C_at_the_top": {"neighbours_A": {"Ru": [1.83, 1.83, 1.83]}, "next_atom_beyond_those_A": 2.65, "Voronoi_volume_A3": 9.3, "Bader_charge_e": -0.63}, "top_over_its_two_ends_eV": {"r²SCAN": [1.46, 1.46]}, "top_over_the_lowest_form_eV": {"r²SCAN": 1.46}}], "lowest_route_in_any_direction": {"hops_in_a_repeat": 2, "repeat_A": 4.26, "highest_hop": 1, "migration_barrier_eV": {"r²SCAN": 1.46, "PBEsol": 1.58, "RPBE": 1.39}}}], "at_the_interface": [{"defect": "C on a site", "searched": {"PET-MAD": {"starts": 28, "forms": 15}, "r²SCAN": {"forms": 5}}, "forms": [{"form": "A", "C": {"height_A": -1.32, "neighbours_A": {"Ru": [1.98, 2.1, 2.12, 2.14], "Ta": [2.26]}, "next_atom_beyond_those_A": 2.75, "Voronoi_volume_A3": 11.5, "from_the_nearest_Ru_site_A": 1.07, "Bader_charge_e": -0.96}, "over_the_lowest_form_eV": {"r²SCAN": 0.0}}], "lowest_form_over_the_lowest_state_of_C_here_eV": {"r²SCAN": 2.39, "PBEsol": 2.45, "RPBE": 2.3}}, {"defect": "C as an interstitial", "searched": {"PET-MAD": {"starts": 111, "forms": 38, "paths": 248}, "r²SCAN": {"forms": 10, "paths": 10, "further_tops_looked_at": 7}}, "forms": [{"form": "A", "C": {"height_A": -0.06, "neighbours_A": {"Ru": [2.02, 2.02, 2.02], "Ta": [2.23, 2.23, 2.23]}, "next_atom_beyond_those_A": 3.17, "Voronoi_volume_A3": 10.2, "Bader_charge_e": -1.34}, "over_the_lowest_form_eV": {"r²SCAN": 0.0}}, {"form": "B", "C": {"height_A": -0.11, "neighbours_A": {"Ru": [1.95, 1.97, 2.04], "Ta": [2.13, 2.13, 2.29]}, "next_atom_beyond_those_A": 2.79, "Voronoi_volume_A3": 9.0, "Bader_charge_e": -1.33}, "over_the_lowest_form_eV": {"r²SCAN": 0.72}}, {"form": "C", "C": {"height_A": 0.01, "neighbours_A": {"Ru": [1.94, 2.0, 2.04], "Ta": [2.1, 2.18, 2.19]}, "next_atom_beyond_those_A": 3.09, "Voronoi_volume_A3": 9.0, "Bader_charge_e": -1.42}, "over_the_lowest_form_eV": {"r²SCAN": 0.72}}, {"form": "D", "C": {"height_A": -0.12, "neighbours_A": {"Ru": [1.89, 2.03, 2.08], "Ta": [2.04, 2.28, 2.29]}, "next_atom_beyond_those_A": 2.82, "Voronoi_volume_A3": 9.2, "Bader_charge_e": -1.31}, "over_the_lowest_form_eV": {"r²SCAN": 1.3}}, {"form": "E", "C": {"height_A": -0.05, "neighbours_A": {"Ru": [1.95, 2.01, 2.19], "Ta": [2.07, 2.13, 2.33]}, "next_atom_beyond_those_A": 2.75, "Voronoi_volume_A3": 9.6, "Bader_charge_e": -1.3}, "over_the_lowest_form_eV": {"r²SCAN": 1.67}}, {"form": "F", "C": {"height_A": 0.04, "neighbours_A": {"Ru": [1.89, 2.01, 2.3], "Ta": [2.04, 2.16, 2.31]}, "next_atom_beyond_those_A": 2.95, "Voronoi_volume_A3": 9.6, "Bader_charge_e": -1.41}, "over_the_lowest_form_eV": {"r²SCAN": 1.73}}, {"form": "G", "C": {"height_A": -0.03, "neighbours_A": {"Ru": [1.88, 2.08, 2.09], "Ta": [2.03, 2.22, 2.32]}, "next_atom_beyond_those_A": 3.07, "Voronoi_volume_A3": 9.4, "Bader_charge_e": -1.39}, "over_the_lowest_form_eV": {"r²SCAN": 1.94}}], "lowest_form_over_the_lowest_state_of_C_here_eV": {"r²SCAN": 0.0, "PBEsol": 0.0, "RPBE": 0.0}, "main_hops": [{"hop": 1, "between_forms": ["B", "F"], "atoms_that_move_A": [["C", 1.52]], "C_at_the_top": {"height_A": -0.0, "neighbours_A": {"Ru": [1.89, 2.07, 2.23], "Ta": [2.02, 2.12]}, "next_atom_beyond_those_A": 2.67, "Voronoi_volume_A3": 9.7, "Bader_charge_e": -1.32}, "top_over_its_two_ends_eV": {"r²SCAN": [1.32, 0.31]}, "top_over_the_lowest_form_eV": {"r²SCAN": 2.04}}, {"hop": 2, "between_forms": ["G", "B"], "atoms_that_move_A": [["C", 1.44]], "C_at_the_top": {"height_A": -0.09, "neighbours_A": {"Ru": [1.88, 2.03, 2.39, 2.49], "Ta": [2.07, 2.22, 2.46]}, "next_atom_beyond_those_A": 3.01, "Voronoi_volume_A3": 9.7, "Bader_charge_e": -1.32}, "top_over_its_two_ends_eV": {"r²SCAN": [0.23, 1.45]}, "top_over_the_lowest_form_eV": {"r²SCAN": 2.17}}, {"hop": 3, "between_forms": ["E", "C"], "atoms_that_move_A": [["C", 2.28]], "C_at_the_top": {"height_A": -0.14, "neighbours_A": {"Ru": [1.85, 2.05, 2.36], "Ta": [1.99, 2.25]}, "next_atom_beyond_those_A": 2.58, "Voronoi_volume_A3": 10.0, "Bader_charge_e": -1.26}, "top_over_its_two_ends_eV": {"r²SCAN": [1.09, 2.03]}, "top_over_the_lowest_form_eV": {"r²SCAN": 2.75}}, {"hop": 4, "between_forms": ["G", "D"], "atoms_that_move_A": [["C", 1.45]], "C_at_the_top": {"height_A": -0.14, "neighbours_A": {"Ru": [1.92, 1.94, 2.15], "Ta": [2.0, 2.16]}, "next_atom_beyond_those_A": 2.82, "Voronoi_volume_A3": 9.9, "Bader_charge_e": -1.24}, "top_over_its_two_ends_eV": {"r²SCAN": [0.94, 1.57]}, "top_over_the_lowest_form_eV": {"r²SCAN": 2.88}}], "lowest_route_along_[2-1-10]": {"hops_in_a_repeat": 11, "repeat_A": {"[2-1-10]": 10.82, "[01-10]": 0.0}, "highest_hop": 4, "migration_barrier_eV": {"r²SCAN": 2.88, "PBEsol": 2.81, "RPBE": 2.62}}, "lowest_route_along_[01-10]": {"hops_in_a_repeat": 11, "repeat_A": {"[2-1-10]": 5.41, "[01-10]": 9.37}, "highest_hop": 4, "migration_barrier_eV": {"r²SCAN": 2.88, "PBEsol": 2.81, "RPBE": 2.62}}}], "result": {"in the perfect crystal": {"carried_in_r²SCAN_by": "C as an interstitial", "activation_energy_eV": {"r²SCAN": 1.46, "PBEsol": 1.58, "RPBE": 1.39}}, "along [2-1-10]": {"carried_in_r²SCAN_by": "C as an interstitial", "activation_energy_eV": {"r²SCAN": 2.88, "PBEsol": 2.81, "RPBE": 2.62}}, "along [01-10]": {"carried_in_r²SCAN_by": "C as an interstitial", "activation_energy_eV": {"r²SCAN": 2.88, "PBEsol": 2.81, "RPBE": 2.62}}, "segregation_energy_eV_negative_if_bound": {"r²SCAN": -2.35, "PBEsol": -2.26, "RPBE": -2.11}, "easiest_top_over_the_lowest_state_in_the_perfect_crystal_eV": {"r²SCAN": 0.53, "PBEsol": 0.55, "RPBE": 0.51}, "easiest_direction_less_the_perfect_crystal_eV": {"r²SCAN": 1.42, "PBEsol": 1.23, "RPBE": 1.23}, "agreement": "The methods agree on the sign. In r²SCAN, PBEsol and RPBE the activation energy is higher along the interface. They span 0.19 eV, or 13% of the largest.", "with_the_segregation_energy_counted": {"about": "That difference plus the segregation energy is the change in the activation energy of the flux of C, while it's dilute and in equilibrium with the perfect crystal. A strongly bound one soon fills its sites, and then gains less.", "easiest_direction_less_the_perfect_crystal_eV": {"r²SCAN": -0.93, "PBEsol": -1.03, "RPBE": -0.88}, "agreement": "The methods agree on the sign. In r²SCAN, PBEsol and RPBE that flux has a lower activation energy along the interface. They span 0.15 eV, or 15% of the largest."}, "log10_rates": {"about": "The common logarithm of (kT/h) exp(−E/kT), per second, with that activation energy as E. The prefactor is assumed, and entropies and correlation are left out, so it may be off by a few powers of ten.", "at_100_C": {"easiest direction": {"r²SCAN": -26.0, "PBEsol": -25.1, "RPBE": -22.5, "spread": 3.5}, "perfect crystal": {"r²SCAN": -6.8, "PBEsol": -8.4, "RPBE": -5.9, "spread": 2.5}}, "at_400_C": {"easiest direction": {"r²SCAN": -8.4, "PBEsol": -7.9, "RPBE": -6.5, "spread": 1.9}, "perfect crystal": {"r²SCAN": 2.2, "PBEsol": 1.3, "RPBE": 2.7, "spread": 1.4}}}}, "structures": {"of": "C as an interstitial, at the interface, relaxed in r²SCAN", "cell_A": [[10.8172, 0.0, 0.0], [-5.4086, 9.368, 0.0], [-5.4086, 3.1227, 23.8692]], "interface_at_z_A": 11.93, "symbols": "Ru Ru Ru Ru Ru Ru Ru Ru Ru Ru Ru Ru Ru Ru Ru Ru N N N N N N N N N N N N N Ta Ta Ta Ta Ta Ta Ta Ta Ta Ta Ta Ta Ta Ru Ru Ru Ru Ru Ru Ru Ru Ru Ru Ru Ru Ru Ru Ru Ru Ru Ru Ru Ru Ru Ru Ru Ru Ru Ru Ru Ru Ru Ru Ru Ru Ru Ru Ru Ru Ru Ru Ru Ru Ru Ru Ru Ru Ru Ru Ru Ru Ru Ru Ru Ru Ru Ru Ru Ru Ru Ru Ru Ru Ru Ru Ru Ru Ru Ru Ru Ru Ru Ru Ru Ru Ru Ru Ru Ru Ru Ru Ru Ru Ta Ta Ta Ta Ta Ta Ta Ta Ta Ta Ta Ta Ta N N N N N N N N N N N N N Ta Ta Ta Ta Ta Ta Ta Ta Ta Ta Ta Ta Ta N N N N N N N N N N N N N Ta Ta Ta Ta Ta Ta Ta Ta Ta Ta Ta Ta Ta C", "lowest_form_A": [[-4.06, 8.63, 0.07], [-0.05, 1.54, 0.07], [-1.35, 3.87, 0.1], [-2.65, 6.15, 0.1], [-1.39, 8.6, 0.1], [2.66, 1.69, 0.11], [1.4, 4.0, 0.1], [-0.0, 6.24, 0.09], [1.24, 8.59, 0.1], [5.3, 1.58, 0.25], [4.12, 3.98, 0.25], [2.72, 6.27, 0.1], [4.09, 8.56, 0.07], [8.02, 1.46, 0.11], [6.79, 3.8, 0.25], [5.54, 6.21, 0.11], [-4.16, 4.31, 20.25], [-6.24, 6.51, 20.22], [3.75, 3.62, 20.25], [2.49, 8.67, 20.22], [1.67, 5.8, 20.26], [0.85, 2.87, 20.22], [0.4, 10.81, 20.25], [-0.45, 7.92, 20.26], [-1.23, 5.02, 20.26], [-7.48, 11.51, 20.22], [-2.53, 10.08, 20.22], [-3.35, 7.19, 20.22], [-5.41, 9.37, 20.2], [-2.44, 3.79, 21.71], [-4.62, 5.99, 21.71], [5.4, 3.12, 21.71], [-6.66, 8.22, 21.67], [3.34, 5.36, 21.71], [-2.89, 11.74, 21.71], [-8.73, 10.37, 21.71], [1.23, 7.56, 21.71], [0.52, 4.52, 21.71], [-5.78, 11.02, 21.67], [-0.91, 9.58, 21.71], [-1.76, 6.65, 21.71], [-3.8, 8.86, 21.67], [-5.41, 9.37, 2.23], [-1.38, 2.3, 2.25], [-2.7, 4.66, 2.27], [-4.04, 7.05, 2.26], [-2.73, 9.41, 2.25], [1.32, 2.35, 2.26], [-0.01, 4.68, 2.22], [-1.36, 7.03, 2.22], [-0.03, 9.36, 2.27], [4.02, 2.37, 2.32], [2.71, 4.7, 2.27], [1.36, 7.03, 2.22], [2.71, 9.34, 2.26], [6.75, 2.3, 2.32], [5.45, 4.7, 2.32], [4.1, 7.02, 2.25], [4.06, 8.58, 4.37], [8.11, 1.54, 4.38], [6.76, 3.89, 4.4], [5.42, 6.26, 4.38], [-4.06, 8.6, 4.37], [-0.01, 1.56, 4.37], [-1.36, 3.89, 4.36], [-2.7, 6.25, 4.36], [-1.37, 8.59, 4.36], [2.68, 1.57, 4.38], [1.34, 3.9, 4.36], [-0.0, 6.24, 4.33], [1.35, 8.58, 4.36], [5.39, 1.56, 4.4], [4.06, 3.91, 4.4], [2.71, 6.25, 4.36], [2.71, 9.35, 6.54], [6.76, 2.34, 6.54], [5.4, 4.69, 6.54], [4.07, 7.02, 6.53], [-5.41, 9.37, 6.53], [-1.37, 2.33, 6.53], [-2.72, 4.7, 6.5], [-4.05, 7.04, 6.54], [-2.71, 9.38, 6.53], [1.33, 2.34, 6.54], [-0.02, 4.67, 6.49], [-1.36, 7.05, 6.49], [0.01, 9.37, 6.5], [4.05, 2.34, 6.54], [2.69, 4.67, 6.5], [1.37, 7.02, 6.49], [4.08, 8.57, 8.65], [8.11, 1.53, 8.67], [6.75, 3.91, 8.65], [5.43, 6.26, 8.67], [-4.05, 8.62, 8.65], [-0.03, 1.55, 8.65], [-1.41, 3.89, 8.61], [-2.7, 6.28, 8.61], [-1.34, 8.64, 8.61], [2.68, 1.58, 8.67], [1.32, 3.89, 8.61], [-0.0, 6.24, 8.52], [1.38, 8.56, 8.61], [5.42, 1.56, 8.65], [4.05, 3.89, 8.65], [2.74, 6.2, 8.61], [2.72, 9.24, 10.85], [6.72, 2.36, 10.81], [5.4, 4.64, 10.81], [4.08, 6.95, 10.81], [-5.41, 9.37, 10.83], [-1.43, 2.36, 10.81], [-2.78, 4.76, 10.78], [-3.96, 7.1, 10.84], [-2.65, 9.43, 10.81], [1.23, 2.39, 10.85], [-0.07, 4.66, 10.64], [-1.34, 7.1, 10.64], [0.1, 9.39, 10.78], [4.09, 2.36, 10.81], [2.68, 4.58, 10.78], [1.41, 6.98, 10.64], [-2.45, 3.79, 13.08], [-4.64, 5.98, 13.08], [5.4, 3.12, 13.1], [-6.65, 8.21, 13.09], [3.35, 5.35, 13.08], [2.54, 2.36, 13.08], [2.09, 10.39, 13.08], [1.28, 7.6, 13.09], [0.53, 4.46, 13.09], [-5.79, 11.01, 13.09], [-0.9, 9.6, 13.08], [-1.82, 6.67, 13.09], [-3.8, 8.88, 13.09], [-4.16, 4.31, 14.54], [4.58, 6.51, 14.57], [3.75, 3.61, 14.54], [2.5, 8.68, 14.57], [1.67, 5.79, 14.53], [0.85, 2.85, 14.57], [0.4, 10.81, 14.54], [-0.44, 7.92, 14.53], [-1.24, 5.02, 14.53], [-2.06, 2.14, 14.57], [-2.52, 10.08, 14.57], [-3.37, 7.2, 14.57], [-5.41, 9.37, 14.59], [-2.49, 3.84, 15.96], [-4.58, 6.0, 15.96], [5.4, 3.12, 15.96], [-6.66, 8.17, 15.97], [3.33, 5.29, 15.96], [2.5, 2.4, 15.96], [2.07, 10.33, 15.96], [1.24, 7.45, 15.96], [0.42, 4.57, 15.96], [-5.82, 11.05, 15.97], [-0.84, 9.6, 15.96], [-1.67, 6.72, 15.96], [-3.75, 8.88, 15.97], [-4.16, 4.32, 17.4], [-6.24, 6.48, 17.39], [3.74, 3.61, 17.4], [2.48, 8.65, 17.4], [1.66, 5.77, 17.39], [0.84, 2.89, 17.4], [0.4, 10.81, 17.4], [-0.43, 7.92, 17.39], [-1.25, 5.04, 17.39], [-7.49, 11.53, 17.39], [-2.5, 10.09, 17.39], [-3.33, 7.19, 17.4], [-5.41, 9.37, 17.39], [-2.49, 3.84, 18.83], [-4.58, 6.0, 18.83], [5.4, 3.12, 18.84], [-6.66, 8.17, 18.82], [3.33, 5.29, 18.83], [-2.91, 11.78, 18.83], [-8.75, 10.33, 18.83], [1.24, 7.45, 18.83], [0.42, 4.57, 18.83], [-5.82, 11.05, 18.82], [-0.85, 9.6, 18.83], [-1.67, 6.72, 18.83], [-3.75, 8.88, 18.82], [-0.0, 6.24, 11.88]], "top_of_the_easiest_route_A": [[-4.06, 8.63, 0.07], [-0.05, 1.54, 0.07], [-1.35, 3.87, 0.1], [-2.65, 6.15, 0.1], [-1.39, 8.6, 0.1], [2.66, 1.69, 0.11], [1.4, 4.0, 0.1], [-0.0, 6.24, 0.09], [1.24, 8.59, 0.1], [5.3, 1.58, 0.25], [4.12, 3.98, 0.25], [2.72, 6.27, 0.1], [4.09, 8.56, 0.07], [8.02, 1.46, 0.11], [6.79, 3.8, 0.25], [5.54, 6.21, 0.11], [-4.16, 4.31, 20.25], [-6.24, 6.51, 20.22], [3.75, 3.62, 20.25], [2.49, 8.67, 20.22], [1.67, 5.8, 20.26], [0.85, 2.87, 20.22], [0.4, 10.81, 20.25], [-0.45, 7.92, 20.26], [-1.23, 5.02, 20.26], [-7.48, 11.51, 20.22], [-2.53, 10.08, 20.22], [-3.35, 7.19, 20.22], [-5.41, 9.37, 20.2], [-2.44, 3.79, 21.71], [-4.62, 5.99, 21.71], [5.4, 3.12, 21.71], [-6.66, 8.22, 21.67], [3.34, 5.36, 21.71], [-2.89, 11.74, 21.71], [-8.73, 10.37, 21.71], [1.23, 7.56, 21.71], [0.52, 4.52, 21.71], [-5.78, 11.02, 21.67], [-0.91, 9.58, 21.71], [-1.76, 6.65, 21.71], [-3.8, 8.86, 21.67], [-5.41, 9.33, 2.23], [-1.38, 2.27, 2.24], [-2.69, 4.63, 2.26], [-4.03, 7.01, 2.25], [-2.72, 9.37, 2.24], [1.32, 2.32, 2.25], [0.0, 4.64, 2.21], [-1.36, 7.0, 2.21], [-0.02, 9.33, 2.26], [4.02, 2.34, 2.31], [2.72, 4.67, 2.27], [1.36, 6.99, 2.22], [2.71, 9.3, 2.25], [6.76, 2.26, 2.31], [5.45, 4.67, 2.32], [4.1, 6.99, 2.24], [4.07, 8.51, 4.36], [8.12, 1.48, 4.37], [6.77, 3.83, 4.39], [5.43, 6.2, 4.38], [-4.04, 8.53, 4.35], [-0.0, 1.49, 4.35], [-1.34, 3.83, 4.35], [-2.69, 6.19, 4.35], [-1.36, 8.52, 4.35], [2.69, 1.5, 4.37], [1.35, 3.85, 4.35], [0.01, 6.18, 4.33], [1.36, 8.51, 4.35], [5.4, 1.49, 4.39], [4.07, 3.85, 4.4], [2.72, 6.19, 4.36], [2.72, 9.24, 6.52], [6.76, 2.25, 6.52], [5.42, 4.6, 6.54], [4.08, 6.93, 6.53], [-5.4, 9.26, 6.49], [-1.35, 2.24, 6.5], [-2.7, 4.6, 6.49], [-4.04, 6.94, 6.52], [-2.7, 9.28, 6.52], [1.36, 2.25, 6.5], [0.0, 4.58, 6.48], [-1.34, 6.94, 6.49], [0.02, 9.26, 6.5], [4.06, 2.25, 6.53], [2.71, 4.58, 6.52], [1.38, 6.92, 6.51], [4.08, 8.46, 8.66], [8.11, 1.4, 8.59], [6.76, 3.8, 8.64], [5.45, 6.15, 8.66], [-4.04, 8.49, 8.64], [0.02, 1.4, 8.55], [-1.38, 3.79, 8.56], [-2.69, 6.14, 8.61], [-1.32, 8.48, 8.61], [2.7, 1.45, 8.64], [1.34, 3.77, 8.6], [0.03, 6.11, 8.56], [1.39, 8.44, 8.63], [5.39, 1.4, 8.59], [4.07, 3.78, 8.66], [2.75, 6.1, 8.64], [2.71, 9.11, 10.86], [6.62, 2.15, 10.7], [5.39, 4.53, 10.83], [4.14, 6.86, 10.83], [-5.4, 9.27, 10.83], [-1.28, 2.18, 10.61], [-2.72, 4.6, 10.79], [-3.94, 6.96, 10.78], [-2.63, 9.27, 10.81], [1.29, 2.24, 10.79], [-0.06, 4.55, 10.63], [-1.25, 6.89, 10.63], [0.05, 9.19, 10.79], [4.1, 2.2, 10.78], [2.7, 4.45, 10.77], [1.39, 6.75, 10.73], [-2.46, 4.01, 13.29], [-4.65, 6.06, 13.08], [5.36, 3.19, 13.1], [-6.7, 8.28, 13.08], [3.31, 5.43, 13.07], [2.48, 2.46, 13.08], [2.07, 10.46, 13.1], [1.22, 7.62, 13.09], [0.49, 4.67, 13.07], [-5.8, 11.1, 13.08], [-0.9, 9.68, 13.09], [-1.78, 6.8, 13.08], [-3.83, 8.93, 13.08], [-4.18, 4.39, 14.59], [4.56, 6.57, 14.56], [3.74, 3.68, 14.53], [2.48, 8.73, 14.57], [1.66, 5.87, 14.55], [0.84, 2.95, 14.55], [0.4, 10.87, 14.56], [-0.46, 8.0, 14.54], [-1.2, 5.14, 14.59], [-2.08, 2.23, 14.6], [-2.54, 10.14, 14.55], [-3.38, 7.27, 14.57], [-5.44, 9.44, 14.56], [-2.5, 3.9, 16.03], [-4.59, 6.06, 15.97], [5.4, 3.17, 15.97], [-6.68, 8.22, 15.96], [3.32, 5.35, 15.96], [2.49, 2.46, 15.96], [2.06, 10.38, 15.97], [1.23, 7.51, 15.96], [0.42, 4.63, 15.96], [-5.83, 11.11, 15.96], [-0.86, 9.66, 15.96], [-1.68, 6.79, 15.97], [-3.77, 8.94, 15.96], [-4.17, 4.36, 17.42], [-6.25, 6.52, 17.4], [3.74, 3.64, 17.4], [2.48, 8.69, 17.4], [1.66, 5.81, 17.4], [0.83, 2.93, 17.39], [0.4, 10.84, 17.4], [-0.43, 7.96, 17.4], [-1.24, 5.09, 17.42], [-7.5, 11.56, 17.41], [-2.51, 10.13, 17.39], [-3.34, 7.24, 17.4], [-5.42, 9.41, 17.39], [-2.5, 3.86, 18.85], [-4.58, 6.02, 18.83], [5.4, 3.14, 18.84], [-6.67, 8.19, 18.82], [3.32, 5.31, 18.83], [-2.92, 11.8, 18.83], [-8.75, 10.34, 18.83], [1.23, 7.47, 18.84], [0.42, 4.59, 18.84], [-5.83, 11.07, 18.82], [-0.85, 9.62, 18.83], [-1.67, 6.74, 18.84], [-3.75, 8.9, 18.82], [-2.7, 2.7, 11.8]]}, "notes_on_the_results": {"doubts": ["For C on a site, at the interface: the host can rebuild around it into a structure that is 0.24 eV lower in r²SCAN, at the relaxations' settings. That was set aside, so its forms here are only metastable."]}, "run_times": ["search for forms and paths on the learned potential PET-MAD, 18 runs (96 to 188 atoms): 1 to 4,809 s each on 8 vCPUs (AMD EPYC, AMD EPYC 9755, Intel Xeon).", "search for forms and paths on the learned potential PET-MAD, 2 runs (187 to 188 atoms): 25 to 1,972 s each on 16 vCPUs (AMD EPYC 9755, Intel Xeon).", "r²SCAN relaxations of forms, paths and saddles in the DFT code, 27 runs (187 to 188 atoms): 360 to 3,771 s each on 16 vCPUs (AMD EPYC, Intel Xeon).", "force constants on the learned potential PET-MAD, from which DFT's optimiser starts, 2 runs (187 atoms): 97 to 102 s each on 8 vCPUs (AMD EPYC 9755).", "r²SCAN relaxations of forms, paths and saddles in the DFT code, 2 runs (187 atoms): 22 s each on one H100.", "r²SCAN single point, with a search for lower electronic states, in the DFT code, 12 runs (187 to 188 atoms): 92 to 109 s each on one H100.", "PBEsol stresses of the perfect crystal, for its lattice, in the DFT code (2 atoms): 13 s on 16 vCPUs (AMD EPYC).", "PBEsol single point, with a search for lower electronic states, in the DFT code, 3 runs (187 to 188 atoms): 46 to 56 s each on one H100.", "RPBE stresses of the perfect crystal, for its lattice, in the DFT code (2 atoms): 13 s on 16 vCPUs (AMD EPYC).", "RPBE single point, with a search for lower electronic states, in the DFT code, 3 runs (187 to 188 atoms): 48 to 51 s each on one H100.", "r²SCAN single point, with a search for lower electronic states, in the DFT code (187 atoms): 1,473 s on 16 vCPUs (AMD EPYC).", "PBEsol single point, with a search for lower electronic states, in the DFT code (187 atoms): 732 s on 16 vCPUs (AMD EPYC).", "RPBE single point, with a search for lower electronic states, in the DFT code (187 atoms): 867 s on 16 vCPUs (AMD EPYC).", "r²SCAN relaxations of forms, paths and saddles in the DFT code, 3 runs (96 to 97 atoms): 248 to 505 s each on 8 vCPUs (AMD EPYC, Intel Xeon).", "r²SCAN single point, with a search for lower electronic states, in the DFT code, 4 runs (96 to 97 atoms): 584 to 2,350 s each on 8 vCPUs (AMD EPYC, Intel Xeon).", "PBEsol single point, with a search for lower electronic states, in the DFT code, 4 runs (96 to 97 atoms): 355 to 608 s each on 8 vCPUs (AMD EPYC).", "RPBE single point, with a search for lower electronic states, in the DFT code, 4 runs (96 to 97 atoms): 338 to 861 s each on 8 vCPUs (AMD EPYC, Intel Xeon)."]}